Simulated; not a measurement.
{"formula": "CsNaLiBr3", "space_group": "Cmcm", "property": "orbital make-up of the electronic states", "method": {"name": "r²SCAN+rVV10, with Löwdin's projections of the states", "program": "our DFT code", "known_error": "In our tests on 61 crystals, our DFT code and VASP agreed within 0.05 eV on a centre and 1 point on a share nine times in ten, but another choice of orbitals often changes a share by 10 to 60% of itself, and typically moves a centre by 0.1 eV, or by 0.3 for an early metal's d and 0.7 for a metal's p."}, "notes": ["Our DFT code projects the states on free atoms' orbitals, made orthogonal by Löwdin's method, and our own script averages over energy, so counts and shares are approximate.", "A shell's centre is the mean energy of the middle 80% of its filled states, over all its element's atoms, and its marks are the means around their 10% and 90% points. Its count includes its share of the bonds, so a formally empty shell has one too.", "Energies are from the valence-band top, and states are counted down to −17 eV. A shell may have gaps between its marks, so its centre is a mean and needn't be a level. Weight in a distant band can pull a mark far out, and the centre too.", "The shares of the highest filled and the lowest empty state are means over any states that are degenerate with them. Those within 0.3 eV can differ, since a flatter band nearby can outweigh that state.", "The empty d shell of Cs isn't projected on, so the other atoms' shares take in part of that weight.", "These states are calculated without spin–orbit coupling, which would split Br 4p and Cs 5p.", "The remaining notes are on the crystal's structure and ground state.", "The gap of a halide in r²SCAN+rVV10 is typically 25 to 35% too narrow, by our tests."], "caution": "Some of these results are doubtful; see the notes after them.", "structure": {"cell": {"a": 4.378, "b": 15.259, "c": 10.993}, "sites": [["Cs", "4c", 0, 0.2603, 0.25], ["Na", "4a", 0, 0, 0], ["Li", "4c", 0, 0.5374, 0.25], ["Br", "4c", 0, 0.9493, 0.25], ["Br", "8f", 0, 0.3738, 0.56]], "relaxed_in": "r²SCAN+rVV10", "starting_structure": "a guess, made by putting other elements into another crystal's structure, and relaxing or resizing it with learned potentials"}, "values": {"filled_shells": {"Cs 5p": {"electrons_per_atom": 6.0, "centre_eV": -6.37, "lower_mark_eV": -6.6, "upper_mark_eV": -6.2}, "Br 4p": {"electrons_per_atom": 5.8, "centre_eV": -0.82, "lower_mark_eV": -1.7, "upper_mark_eV": -0.2}}, "shares_within_0.3_eV_of_the_valence_band_top_percent": {"Br 4p": 98, "the rest": 2}, "shares_within_0.3_eV_of_the_conduction_band_bottom_percent": {"Br 4p": 2, "the rest": 98}, "shares_of_the_highest_filled_state_percent": {"Br 4p": 98, "the rest": 2}, "shares_of_the_lowest_empty_state_percent": {"the rest": 100}}, "ground_state": {"method": "r²SCAN+rVV10", "program": "our DFT code", "energy_above_hull_meV_per_atom": 4, "magnetic_order": "none"}, "notes_on_the_results": {"notes": ["The highest energy at which Cs 5p holds most of the states is −6.17 eV, and the next band begins 4.10 eV above that.", "The rest of the states lies in shells that aren't named, such as most elements' outer s, or in no orbital, as between the atoms. At the conduction-band bottom it is so large that the named shells are a poor description. Most metals' empty p shells aren't projected on, so their neighbours' counts and shares take in part of that weight."]}, "run_times": {"this_property": ["Our DFT code, r²SCAN+rVV10 single point with density of states (12 atoms, 108 k-points, 845-point k-mesh for the density of states): 17 s on 16 vCPUs (AMD EPYC)."]}}